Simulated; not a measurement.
{"material": "Fm-3m LaSb(100) on Pmc2₁ InGaN₂(010) [wurtzite (10-10)]", "family": "metals on semiconductors and insulators", "design": {"substrate": "InGaN2", "film": "LaSb", "fit": 1}, "method": "One abrupt interface between two stoichiometric slabs in vacuum, at 0 K, with the film strained to the substrate. Indices are on the axes of each space group's standard setting. Each crystal was relaxed beforehand in r²SCAN+rVV10 in VASP. The learned potential PET-MAD ranked its faces and endings, and with D3 chose the arrangement, and but for magnetic metals and some other magnets set the film's thinning and inner displacements and each slab's far face, which DFT holds as they are. r²SCAN+rVV10 in our DFT code (PAW, 480 eV, dipole correction) relaxed up to 6 Å on each side of the interface, and the same atoms of each slab alone, for up to three pairs of endings. The values are those of the pair with the highest work of separation less the cost of its two cuts, which is the potential's less what the bare slabs gain in DFT. Band edges are those of the unstrained bulk crystals in HSE06, plus any spin–orbit shift from r²SCAN in VASP, lined up by the atoms' potentials in each slab's middle, and followed to the interface along any field there.", "check_against_measurements": {"summary": "The barriers were compared with published measurements on 249 pairs, whatever face was measured and with a pair's two barriers related by its measured gap, and were 0.45 eV off for electrons and 0.53 for holes (root mean square), with the largest misses on wide gaps. Their differences between two substrates under one metal beat predicting none, though for electrons only narrowly without the gaps of over 5 eV, but those between two metals on one substrate didn't: they were 0.44 eV off against 0.38, though 70% of those measured at 0.2 eV or more had the right sign. The works were compared with those of 62 pairs, mostly from liquid drops on ceramics or glass and then raised by 28% (the median by which the solid metals' calculated surface energies exceed their liquids' measured surface tensions), and were 0.76 J/m² too high on average, most of all on nitrides, SiC and diamond, and their differences were worse than predicting none (1.04 against 0.54 J/m²). The dipole is unchecked. Where two metals' barriers were calculated to differ by 0.65 eV or more, the measured difference was typically a third of that, so a ranking of metals is the calculation's, and may not hold in real contacts. The 25 electron barriers that were calculated at 0.6 eV or less, with 1.5 eV or more for holes, were 0.5 eV too low on average. About a fifth of the library was added after this comparison: most of its magnets, ordered alloys and semimetals, every crystal of over 24 atoms, and those with Pr, Nd or a noble gas. Eleven electron barriers with those metals, seven of them Cr's, were then 0.77 eV off, or 0.43 without Cr on BN, which was 2.2 eV too low. Three more were stopped unfinished.", "properties": {"electron barrier": {"bar": "missed, with an error in a change of substrate of 0.63 eV, against a bar of 0.40 and 1.31 for predicting no change", "least_change_taken_as_resolved": "0.65 eV"}, "hole barrier": {"bar": "missed, with an error in a change of substrate of 0.80 eV, against a bar of 0.40 and 1.71 for predicting no change", "least_change_taken_as_resolved": "0.8 eV"}}, "failed": {"a barrier's change between two metals on one substrate": "an error of 0.44 eV, against a bar of 0.40 and 0.38 for predicting no change", "work of separation": "an error in a change of 1.04 J/m², against a bar of 0.45 and 0.54 for predicting no change"}}, "known_limit": "Against measurements of liquid metals on crystals with a gap, this method's works of separation did worse than predicting no change. They are those of ideal, clean faces, and can be many times the measured ones, above all on diamond, SiC and nitrides.", "warnings": ["Under this face, InGaN₂'s ordered cell has planes with unlike shares of In and Ga, where a random alloy's are alike. So its bare levels and the values belong to this ordering and ending, and needn't be the alloy's.", "InGaN₂ is a small ordered cell, which stands for a crystal whose mixed atoms are usually disordered. Its gap and band edges may differ from a random one's by a few tenths of an eV.", "Nothing tests how far the two crystals would react in time, or whether this interface could be grown. Other faces, endings or oxygen contents can give very different values."], "caution": "Some of these results are doubtful; see the notes after them.", "substrate": {"formula": "InGaN2", "space_group": "Pmc2_1", "lattice_lengths_A": [3.341, 5.848, 5.45], "face": "(010)", "cells_in_the_ending": 1, "outer_planes_before_relaxing": "InN, GaN at 1.0 Å, GaN at 2.8 Å", "on_the_relaxed_bare_face": "each element's outermost atom lies at a depth of 0.0 Å for N, 0.2 Å for In and 0.8 Å for Ga", "hse06_gap_eV": 1.59, "r2scan_rvv10_gap_without_spin_orbit_coupling_eV": 0.82, "spin_orbit_coupling_included": true, "bare_ionisation_energy_eV": 5.82, "bare_electron_affinity_eV": 4.23}, "film": {"formula": "LaSb", "space_group": "Fm-3m", "lattice_lengths_A": [6.539, 6.539, 6.539], "face": "(100)", "cells_in_the_ending": 1, "outer_planes_before_relaxing": "LaSb, LaSb at 3.3 Å", "on_the_relaxed_bare_face": "each element's outermost atom lies at a depth of 0.0 Å for Sb and 0.1 Å for La", "note": "The lattice lengths are the unstrained crystal's, and the bare levels the strained film's.", "bare_work_function_eV": 3.93}, "fit": "5 cells of LaSb(100) on 6 of InGaN₂(010), with [001] along [100], in 109.2 Å² and 232 atoms; the film is strained by +2.2% and +0.0% in the plane and +0.0% along its normal", "values": {"electron_barrier_eV": 0.18, "hole_barrier_eV": 1.41, "work_of_separation_J_per_m2": 1.29, "shortest_distance_across_A": 2.16, "interface_dipole_eV": -0.48}, "standard_errors": {"electron_barrier_eV": 0.21, "hole_barrier_eV": 0.21, "interface_dipole_eV": 0.21}, "definitions": {"electron_barrier_eV": "The substrate's conduction edge less the Fermi level.", "hole_barrier_eV": "The Fermi level less the substrate's valence edge.", "work_of_separation_J_per_m2": "The energy to part the interface into two relaxed slabs, with the film still strained.", "shortest_distance_across_A": "The shortest distance between an atom of the substrate and one of the film.", "interface_dipole_eV": "How far joining raises the film's levels against the substrate's, from where a common vacuum level puts them.", "standard_errors": "Rough allowances for tied endings, a field in a slab, charge in r²SCAN's bands or a semimetal's gap on the k-mesh. They aren't statistical, and leave out the method's own error."}, "search": ["the learned potential PET-MAD, with D3's dispersion, relaxed 32 placings of 2 pairs of endings, and has a work of separation of 1.35 J/m² for this one", "InGaN₂ ends, before relaxing and in one cell of its face, in InN, GaN at 1.0 Å, GaN at 2.8 Å", "LaSb ends, before relaxing and in one cell of its face, in LaSb, LaSb at 3.3 Å", "InGaN₂'s indices are on its ordered cell's axes, and its (010) is the (10-10) face of its parent wurtzite"], "other_endings": ["in the same DFT with InGaN₂ ending in GaN, InN at 1.0 Å, which ranks 0.20 J/m² behind: electron barrier −0.21 eV, hole barrier 1.80 eV, dipole −0.83 eV and work of separation 1.14 J/m², with a bare ionisation energy of 6.56 eV for InGaN₂ and Sb–N nearest across (its joined cell's furthest atom, of Ga, moved 0.58 Å; less sure, for charge in r²SCAN's own bands and a negative barrier)"], "bonding": "shortest distance across 2.16 Å (Sb–N, the film's atom first); contacts within 1.17 times their covalent radii and 0.7 Å of both atoms' shortest: Sb–N 0.9 per nm² at 2.16 Å, La–N 3.7 per nm² at 2.36–2.77 Å, Sb–In 3.7 per nm² at 2.83–3.01 Å, La–In 2.7 per nm² at 3.10–3.13 Å", "structure": {"cell_A": [[-6.682, 0.0, 0.0], [-3.341, -16.349, 0.0], [0.0, 0.0, 48.0]], "symbols": "In N Ga N N Ga N In In N Ga N N Ga N In In N Ga N N Ga N In In N Ga N N Ga N In In N Ga N N Ga N In In N Ga N N Ga N In In N Ga N N Ga N In In N Ga N N Ga N In In N Ga N N Ga N In In N Ga N N Ga N In In N Ga N N Ga N In In N Ga N N Ga N In In N Ga N N Ga N In In N Ga N N Ga N In In N Ga N N Ga N In In N Ga N N Ga N In In N Ga N N Ga N In In N Ga N N Ga N In In N Ga N N Ga N In In N Ga N N Ga N In In N Ga N N Ga N In In N Ga N N Ga N In In N Ga N N Ga N In In N Ga N N Ga N In La Sb La Sb La Sb La Sb La Sb La Sb La Sb La Sb La Sb La Sb La Sb La Sb La Sb La Sb La Sb La Sb La Sb La Sb La Sb La Sb", "substrate_atoms": 192, "positions_from_the_learned_potential_A": [[-6.68, -5.65, 7.46], [-6.68, -7.68, 7.23], [-5.01, -8.19, 8.07], [-5.01, -10.12, 8.28], [-5.01, -7.4, 9.93], [-5.01, -5.47, 10.1], [-6.68, -10.33, 10.95], [-6.68, -8.16, 11.0], [-6.68, -5.45, 13.03], [-6.68, -7.62, 13.1], [-5.01, -8.18, 14.01], [-5.01, -10.13, 14.11], [-5.01, -7.4, 15.78], [-5.01, -5.46, 15.88], [-6.68, -10.35, 16.79], [-6.68, -8.18, 16.86], [-6.68, -5.45, 18.88], [-6.68, -7.62, 18.95], [-5.01, -8.18, 19.86], [-5.01, -10.13, 19.95], [-5.01, -7.4, 21.63], [-5.01, -5.46, 21.73], [-6.68, -10.35, 22.64], [-6.68, -8.18, 22.71], [-6.7, -5.43, 24.73], [-6.67, -7.6, 24.8], [-5.02, -8.16, 25.7], [-5.0, -10.1, 25.79], [-5.05, -7.39, 27.58], [-4.99, -5.4, 27.58], [-6.65, -10.41, 28.41], [-6.83, -8.27, 28.47], [-6.68, -0.2, 7.46], [-6.68, -2.23, 7.23], [-5.01, -2.74, 8.07], [-5.01, -4.67, 8.28], [-5.01, -1.95, 9.93], [-5.01, -0.02, 10.1], [-6.68, -4.88, 10.95], [-6.68, -2.71, 11.0], [-6.68, -0.0, 13.03], [-6.68, -2.17, 13.1], [-5.01, -2.73, 14.01], [-5.01, -4.68, 14.11], [-5.01, -1.95, 15.78], [-5.01, -0.01, 15.88], [-6.68, -4.9, 16.79], [-6.68, -2.73, 16.86], [-6.68, -0.0, 18.88], [-6.68, -2.17, 18.95], [-5.01, -2.73, 19.86], [-5.01, -4.68, 19.95], [-5.01, -1.95, 21.63], [-5.01, -0.01, 21.73], [-6.68, -4.9, 22.64], [-6.68, -2.73, 22.71], [-0.01, -0.02, 24.73], [-6.68, -2.19, 24.81], [-5.0, -2.71, 25.71], [-5.01, -4.66, 25.83], [-5.02, -1.91, 27.52], [-8.31, -16.28, 27.56], [-6.71, -5.06, 28.6], [-6.69, -2.87, 28.54], [-3.34, -5.65, 7.46], [-3.34, -7.68, 7.23], [-8.35, -8.19, 8.07], [-8.35, -10.12, 8.28], [-1.67, -7.4, 9.93], [-1.67, -5.47, 10.1], [-3.34, -10.33, 10.95], [-3.34, -8.16, 11.0], [-3.34, -5.45, 13.03], [-3.34, -7.62, 13.1], [-8.35, -8.18, 14.01], [-8.35, -10.13, 14.11], [-1.67, -7.4, 15.78], [-1.67, -5.46, 15.88], [-3.34, -10.35, 16.79], [-3.34, -8.18, 16.86], [-3.34, -5.45, 18.88], [-3.34, -7.62, 18.95], [-8.35, -8.18, 19.86], [-8.35, -10.13, 19.95], [-1.67, -7.4, 21.63], [-1.67, -5.46, 21.73], [-3.34, -10.35, 22.64], [-3.34, -8.18, 22.71], [-3.34, -5.43, 24.72], [-3.37, -7.6, 24.79], [-1.69, -8.18, 25.62], [-8.35, -10.11, 25.76], [-1.73, -7.42, 27.37], [-1.69, -5.49, 27.62], [-3.31, -10.38, 28.53], [-3.31, -8.2, 28.53], [-3.34, -0.2, 7.46], [-3.34, -2.23, 7.23], [-1.67, -2.74, 8.07], [-1.67, -4.67, 8.28], [-1.67, -1.95, 9.93], [-1.67, -0.02, 10.1], [-3.34, -4.88, 10.95], [-3.34, -2.71, 11.0], [-3.34, -0.0, 13.03], [-3.34, -2.17, 13.1], [-1.67, -2.73, 14.01], [-1.67, -4.68, 14.11], [-1.67, -1.95, 15.78], [-1.67, -0.01, 15.88], [-3.34, -4.9, 16.79], [-3.34, -2.73, 16.86], [-3.34, -0.0, 18.88], [-3.34, -2.17, 18.95], [-1.67, -2.73, 19.86], [-1.67, -4.68, 19.95], [-1.67, -1.95, 21.63], [-1.67, -0.01, 21.73], [-3.34, -4.9, 22.64], [-3.34, -2.73, 22.71], [-3.32, -0.0, 24.72], [-3.34, -2.18, 24.81], [-1.67, -2.73, 25.71], [-1.68, -4.67, 25.85], [-1.66, -1.95, 27.49], [-5.02, -16.34, 27.69], [-3.34, -4.9, 28.69], [-3.36, -2.63, 28.6], [-6.68, -11.1, 7.46], [-6.68, -13.13, 7.23], [-5.01, -13.64, 8.07], [-5.01, -15.57, 8.28], [-5.01, -12.85, 9.93], [-5.01, -10.92, 10.1], [-6.68, -15.78, 10.95], [-6.68, -13.61, 11.0], [-6.68, -10.9, 13.03], [-6.68, -13.07, 13.1], [-5.01, -13.63, 14.01], [-5.01, -15.58, 14.11], [-5.01, -12.85, 15.78], [-5.01, -10.91, 15.88], [-6.68, -15.8, 16.79], [-6.68, -13.63, 16.86], [-6.68, -10.9, 18.88], [-6.68, -13.07, 18.95], [-5.01, -13.63, 19.86], [-5.01, -15.58, 19.95], [-5.01, -12.85, 21.63], [-5.01, -10.91, 21.73], [-6.68, -15.8, 22.64], [-6.68, -13.63, 22.71], [-6.67, -10.9, 24.71], [-6.67, -13.07, 24.79], [-4.98, -13.66, 25.65], [-5.01, -15.6, 25.85], [-4.93, -12.83, 27.39], [-4.92, -10.91, 27.54], [-6.71, -15.62, 28.63], [-6.71, -13.47, 28.33], [-3.34, -11.1, 7.46], [-3.34, -13.13, 7.23], [-8.35, -13.64, 8.07], [-8.35, -15.57, 8.28], [-8.35, -12.85, 9.93], [-8.35, -10.92, 10.1], [-3.34, -15.78, 10.95], [-3.34, -13.61, 11.0], [-3.34, -10.9, 13.03], [-3.34, -13.07, 13.1], [-8.35, -13.63, 14.01], [-8.35, -15.58, 14.11], [-8.35, -12.85, 15.78], [-8.35, -10.91, 15.88], [-3.34, -15.8, 16.79], [-3.34, -13.63, 16.86], [-3.34, -10.9, 18.88], [-3.34, -13.07, 18.95], [-8.35, -13.63, 19.86], [-8.35, -15.58, 19.95], [-8.35, -12.85, 21.63], [-8.35, -10.91, 21.73], [-3.34, -15.8, 22.64], [-3.34, -13.63, 22.71], [-3.34, -10.9, 24.7], [-3.34, -13.07, 24.76], [-8.36, -13.64, 25.61], [-8.35, -15.57, 25.78], [-8.44, -12.82, 27.36], [-8.4, -10.91, 27.51], [-3.31, -15.87, 28.54], [-3.32, -13.69, 28.51], [-2.55, -0.91, 40.6], [-5.89, -0.91, 40.77], [-5.88, -0.92, 37.49], [-2.55, -0.91, 37.45], [-2.51, -0.99, 34.26], [-5.88, -0.85, 34.23], [-5.79, -0.42, 30.64], [-2.39, -1.32, 31.09], [-5.89, -4.18, 40.6], [-2.54, -4.18, 40.77], [-2.54, -4.19, 37.49], [-5.89, -4.18, 37.45], [-5.8, -4.16, 34.28], [-2.46, -4.25, 34.23], [-2.13, -4.42, 30.9], [-5.6, -3.45, 31.28], [-5.89, -10.72, 40.6], [-2.54, -10.72, 40.77], [-2.54, -10.72, 37.49], [-5.89, -10.72, 37.45], [-5.99, -10.71, 34.23], [-2.65, -10.7, 34.25], [-3.15, -10.65, 30.89], [-6.58, -11.31, 30.38], [-2.55, -7.45, 40.6], [-5.89, -7.45, 40.77], [-5.88, -7.46, 37.49], [-2.55, -7.45, 37.45], [-2.48, -7.48, 34.22], [-5.77, -7.44, 33.87], [-5.35, -6.33, 30.48], [-1.86, -7.68, 30.96], [-9.23, -13.99, 40.6], [-5.89, -13.99, 40.77], [-5.88, -13.99, 37.49], [-9.23, -13.99, 37.45], [-9.29, -13.99, 34.32], [-5.97, -13.98, 34.23], [-5.91, -14.57, 31.07], [-9.4, -13.73, 31.26]], "relaxed_positions_A": [[-6.68, -5.65, 7.46], [-6.68, -7.68, 7.23], [-5.01, -8.19, 8.07], [-5.01, -10.12, 8.28], [-5.01, -7.4, 9.93], [-5.01, -5.47, 10.1], [-6.68, -10.33, 10.95], [-6.68, -8.16, 11.0], [-6.68, -5.45, 13.03], [-6.68, -7.62, 13.1], [-5.01, -8.18, 14.01], [-5.01, -10.13, 14.11], [-5.01, -7.4, 15.78], [-5.01, -5.46, 15.88], [-6.68, -10.35, 16.79], [-6.68, -8.18, 16.86], [-6.68, -5.45, 18.88], [-6.68, -7.62, 18.95], [-5.01, -8.18, 19.86], [-5.01, -10.13, 19.95], [-5.01, -7.4, 21.63], [-5.01, -5.46, 21.73], [-6.68, -10.35, 22.64], [-6.68, -8.18, 22.71], [-6.66, -5.43, 24.76], [-6.65, -7.6, 24.78], [-4.98, -8.15, 25.69], [-4.97, -10.1, 25.77], [-4.97, -7.38, 27.45], [-4.98, -5.44, 27.67], [-6.63, -10.41, 28.37], [-6.67, -8.18, 28.63], [-6.68, -0.2, 7.46], [-6.68, -2.23, 7.23], [-5.01, -2.74, 8.07], [-5.01, -4.67, 8.28], [-5.01, -1.95, 9.93], [-5.01, -0.02, 10.1], [-6.68, -4.88, 10.95], [-6.68, -2.71, 11.0], [-6.68, -0.0, 13.03], [-6.68, -2.17, 13.1], [-5.01, -2.73, 14.01], [-5.01, -4.68, 14.11], [-5.01, -1.95, 15.78], [-5.01, -0.01, 15.88], [-6.68, -4.9, 16.79], [-6.68, -2.73, 16.86], [-6.68, -0.0, 18.88], [-6.68, -2.17, 18.95], [-5.01, -2.73, 19.86], [-5.01, -4.68, 19.95], [-5.01, -1.95, 21.63], [-5.01, -0.01, 21.73], [-6.68, -4.9, 22.64], [-6.68, -2.73, 22.71], [0.01, -0.01, 24.75], [-6.66, -2.17, 24.8], [-4.99, -2.72, 25.71], [-4.99, -4.65, 25.86], [-5.02, -1.89, 27.5], [-8.3, -16.27, 27.62], [-6.71, -5.05, 28.55], [-6.67, -2.91, 28.5], [-3.34, -5.65, 7.46], [-3.34, -7.68, 7.23], [-8.35, -8.19, 8.07], [-8.35, -10.12, 8.28], [-1.67, -7.4, 9.93], [-1.67, -5.47, 10.1], [-3.34, -10.33, 10.95], [-3.34, -8.16, 11.0], [-3.34, -5.45, 13.03], [-3.34, -7.62, 13.1], [-8.35, -8.18, 14.01], [-8.35, -10.13, 14.11], [-1.67, -7.4, 15.78], [-1.67, -5.46, 15.88], [-3.34, -10.35, 16.79], [-3.34, -8.18, 16.86], [-3.34, -5.45, 18.88], [-3.34, -7.62, 18.95], [-8.35, -8.18, 19.86], [-8.35, -10.13, 19.95], [-1.67, -7.4, 21.63], [-1.67, -5.46, 21.73], [-3.34, -10.35, 22.64], [-3.34, -8.18, 22.71], [-3.34, -5.43, 24.75], [-3.32, -7.6, 24.77], [-1.65, -8.16, 25.67], [-8.33, -10.11, 25.76], [-1.66, -7.44, 27.44], [-1.65, -5.5, 27.6], [-3.3, -10.36, 28.55], [-3.32, -8.15, 28.54], [-3.34, -0.2, 7.46], [-3.34, -2.23, 7.23], [-1.67, -2.74, 8.07], [-1.67, -4.67, 8.28], [-1.67, -1.95, 9.93], [-1.67, -0.02, 10.1], [-3.34, -4.88, 10.95], [-3.34, -2.71, 11.0], [-3.34, -0.0, 13.03], [-3.34, -2.17, 13.1], [-1.67, -2.73, 14.01], [-1.67, -4.68, 14.11], [-1.67, -1.95, 15.78], [-1.67, -0.01, 15.88], [-3.34, -4.9, 16.79], [-3.34, -2.73, 16.86], [-3.34, -0.0, 18.88], [-3.34, -2.17, 18.95], [-1.67, -2.73, 19.86], [-1.67, -4.68, 19.95], [-1.67, -1.95, 21.63], [-1.67, -0.01, 21.73], [-3.34, -4.9, 22.64], [-3.34, -2.73, 22.71], [-3.31, 0.01, 24.74], [-3.32, -2.16, 24.8], [-1.65, -2.72, 25.7], [-1.66, -4.66, 25.82], [-1.62, -1.92, 27.47], [-4.99, -16.31, 27.69], [-3.28, -4.82, 28.62], [-3.33, -2.61, 28.52], [-6.68, -11.1, 7.46], [-6.68, -13.13, 7.23], [-5.01, -13.64, 8.07], [-5.01, -15.57, 8.28], [-5.01, -12.85, 9.93], [-5.01, -10.92, 10.1], [-6.68, -15.78, 10.95], [-6.68, -13.61, 11.0], [-6.68, -10.9, 13.03], [-6.68, -13.07, 13.1], [-5.01, -13.63, 14.01], [-5.01, -15.58, 14.11], [-5.01, -12.85, 15.78], [-5.01, -10.91, 15.88], [-6.68, -15.8, 16.79], [-6.68, -13.63, 16.86], [-6.68, -10.9, 18.88], [-6.68, -13.07, 18.95], [-5.01, -13.63, 19.86], [-5.01, -15.58, 19.95], [-5.01, -12.85, 21.63], [-5.01, -10.91, 21.73], [-6.68, -15.8, 22.64], [-6.68, -13.63, 22.71], [-6.65, -10.89, 24.73], [-6.65, -13.07, 24.79], [-4.96, -13.65, 25.65], [-4.99, -15.58, 25.85], [-4.88, -12.82, 27.4], [-4.91, -10.88, 27.53], [-6.67, -15.58, 28.61], [-6.68, -13.44, 28.29], [-3.34, -11.1, 7.46], [-3.34, -13.13, 7.23], [-8.35, -13.64, 8.07], [-8.35, -15.57, 8.28], [-8.35, -12.85, 9.93], [-8.35, -10.92, 10.1], [-3.34, -15.78, 10.95], [-3.34, -13.61, 11.0], [-3.34, -10.9, 13.03], [-3.34, -13.07, 13.1], [-8.35, -13.63, 14.01], [-8.35, -15.58, 14.11], [-8.35, -12.85, 15.78], [-8.35, -10.91, 15.88], [-3.34, -15.8, 16.79], [-3.34, -13.63, 16.86], [-3.34, -10.9, 18.88], [-3.34, -13.07, 18.95], [-8.35, -13.63, 19.86], [-8.35, -15.58, 19.95], [-8.35, -12.85, 21.63], [-8.35, -10.91, 21.73], [-3.34, -15.8, 22.64], [-3.34, -13.63, 22.71], [-3.32, -10.89, 24.71], [-3.32, -13.06, 24.75], [-8.35, -13.63, 25.63], [-8.33, -15.56, 25.81], [-8.43, -12.8, 27.37], [-8.37, -10.87, 27.53], [-3.29, -15.88, 28.59], [-3.3, -13.7, 28.54], [-2.75, -0.89, 40.75], [-6.09, -0.89, 40.92], [-6.09, -0.89, 37.65], [-2.76, -0.89, 37.6], [-2.71, -0.98, 34.36], [-6.06, -0.83, 34.34], [-5.98, -0.51, 30.78], [-2.61, -1.33, 31.15], [-6.09, -4.16, 40.75], [-2.75, -4.16, 40.92], [-2.75, -4.16, 37.65], [-6.1, -4.16, 37.6], [-6.03, -4.08, 34.41], [-2.67, -4.22, 34.37], [-2.38, -4.47, 30.85], [-5.76, -3.62, 31.28], [-6.09, -10.7, 40.75], [-2.75, -10.7, 40.92], [-2.75, -10.7, 37.65], [-6.1, -10.7, 37.6], [-6.14, -10.71, 34.39], [-2.8, -10.7, 34.36], [-3.14, -10.68, 30.88], [-6.54, -11.24, 30.36], [-2.75, -7.43, 40.75], [-6.09, -7.43, 40.92], [-6.09, -7.43, 37.65], [-2.76, -7.43, 37.6], [-2.69, -7.44, 34.4], [-6.06, -7.44, 34.37], [-5.82, -6.75, 31.25], [-2.6, -7.57, 31.24], [-9.43, -13.97, 40.75], [-6.09, -13.97, 40.92], [-6.09, -13.97, 37.65], [-9.44, -13.97, 37.6], [-9.44, -13.96, 34.42], [-6.11, -13.98, 34.33], [-6.07, -14.56, 31.12], [-9.49, -13.77, 31.33]], "largest_force_eV_per_A": 0.074}, "notes_on_the_results": {"warnings": ["The Fermi level has reached r²SCAN's own conduction band, whose carriers hold it back, so the barriers are less sure. The edges are read just behind the relaxed atoms.", "LaSb has few states at its Fermi level, which its faces, strain or doping can therefore move, and it's calculated without spin–orbit coupling. On this k-mesh its slab shows a gap of 0.41 eV, within which that level is unsure, and the standard errors allow half of it."]}, "run_times": ["structure search with the learned potential PET-MAD and D3 (232 atoms): 656 s on 16 vCPUs (AMD EPYC).", "r²SCAN+rVV10 potentials and edges of a bulk crystal in our DFT code (8 atoms): 4 s on 16 vCPUs (AMD EPYC).", "HSE06 band edges of a bulk crystal in our DFT code (8 atoms): 22 s on 16 vCPUs (AMD EPYC).", "r²SCAN+rVV10 relaxation of a slab in our DFT code, 5 runs (40 to 232 atoms): 93 to 3,237 s each on 16 vCPUs (AMD EPYC).", "r²SCAN+rVV10 single point of a slab in our DFT code, 2 runs (232 atoms): 290 to 419 s each on 60 vCPUs (AMD EPYC, Intel Xeon).", "r²SCAN+rVV10 single point of a slab in our DFT code, 3 runs (40 to 192 atoms): 57 to 339 s each on 16 vCPUs (AMD EPYC)."]}